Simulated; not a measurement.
{"material": "Im-3m Ta(110) on F-43m GaSb(110)", "family": "metals on semiconductors and insulators", "design": {"substrate": "GaSb", "film": "Ta", "fit": 1}, "method": "One abrupt interface between two stoichiometric slabs in vacuum, at 0 K, with the film strained to the substrate. Indices are on the axes of each space group's standard setting. Each crystal was relaxed beforehand in r²SCAN+rVV10 in VASP. The learned potential PET-MAD ranked its faces and endings, and with D3 chose the arrangement, and but for magnetic metals and some other magnets set the film's thinning and inner displacements and each slab's far face, which DFT holds as they are. r²SCAN+rVV10 in our DFT code (PAW, 480 eV, dipole correction) relaxed up to 6 Å on each side of the interface, and the same atoms of each slab alone, for up to three pairs of endings. The values are those of the pair with the highest work of separation less the cost of its two cuts, which is the potential's less what the bare slabs gain in DFT. Band edges are those of the unstrained bulk crystals in HSE06, plus any spin–orbit shift from r²SCAN in VASP, lined up by the atoms' potentials in each slab's middle, and followed to the interface along any field there.", "check_against_measurements": {"summary": "The barriers were compared with published measurements on 249 pairs, whatever face was measured and with a pair's two barriers related by its measured gap, and were 0.45 eV off for electrons and 0.53 for holes (root mean square), with the largest misses on wide gaps. Their differences between two substrates under one metal beat predicting none, though for electrons only narrowly without the gaps of over 5 eV, but those between two metals on one substrate didn't: they were 0.44 eV off against 0.38, though 70% of those measured at 0.2 eV or more had the right sign. The works were compared with those of 62 pairs, mostly from liquid drops on ceramics or glass and then raised by 28% (the median by which the solid metals' calculated surface energies exceed their liquids' measured surface tensions), and were 0.76 J/m² too high on average, most of all on nitrides, SiC and diamond, and their differences were worse than predicting none (1.04 against 0.54 J/m²). The dipole is unchecked. Where two metals' barriers were calculated to differ by 0.65 eV or more, the measured difference was typically a third of that, so a ranking of metals is the calculation's, and may not hold in real contacts. The 25 electron barriers that were calculated at 0.6 eV or less, with 1.5 eV or more for holes, were 0.5 eV too low on average. About a fifth of the library was added after this comparison: most of its magnets, ordered alloys and semimetals, every crystal of over 24 atoms, and those with Pr, Nd or a noble gas. Eleven electron barriers with those metals, seven of them Cr's, were then 0.77 eV off, or 0.43 without Cr on BN, which was 2.2 eV too low. Three more were stopped unfinished.", "properties": {"electron barrier": {"bar": "missed, with an error in a change of substrate of 0.63 eV, against a bar of 0.40 and 1.31 for predicting no change", "least_change_taken_as_resolved": "0.65 eV"}, "hole barrier": {"bar": "missed, with an error in a change of substrate of 0.80 eV, against a bar of 0.40 and 1.71 for predicting no change", "least_change_taken_as_resolved": "0.8 eV"}}, "failed": {"a barrier's change between two metals on one substrate": "an error of 0.44 eV, against a bar of 0.40 and 0.38 for predicting no change", "work of separation": "an error in a change of 1.04 J/m², against a bar of 0.45 and 0.54 for predicting no change"}}, "known_limit": "Against measurements of liquid metals on crystals with a gap, this method's works of separation did worse than predicting no change. They are those of ideal, clean faces, and can be many times the measured ones, above all on diamond, SiC and nitrides. Our DFT code often warns that a k-mesh, which is shifted off Γ, lacks the crystal's symmetry. For 107 bulk crystals with that warning, the HSE06 gaps were within 0.1 eV of VASP's. Its effect on the slabs is untested.", "warnings": ["Nothing tests how far the two crystals would react in time, or whether this interface could be grown. Other faces, endings or oxygen contents can give very different values."], "caution": "Some of these results are doubtful; see the notes after them.", "substrate": {"formula": "GaSb", "space_group": "F-43m", "lattice_lengths_A": [6.11, 6.11, 6.11], "face": "(110)", "cells_in_the_ending": 1, "outer_planes_before_relaxing": "GaSb, GaSb at 2.2 Å", "on_the_relaxed_bare_face": "each element's outermost atom lies at a depth of 0.0 Å for Sb and 0.8 Å for Ga", "hse06_gap_eV": 0.61, "r2scan_rvv10_gap_without_spin_orbit_coupling_eV": 0.49, "spin_orbit_coupling_included": true, "bare_ionisation_energy_eV": 4.56, "bare_electron_affinity_eV": 3.94}, "film": {"formula": "Ta", "space_group": "Im-3m", "lattice_lengths_A": [3.294, 3.294, 3.294], "face": "(110)", "cells_in_the_ending": 1, "outer_planes_before_relaxing": "Ta, Ta at 2.3 Å", "note": "The lattice lengths are the unstrained crystal's, and the bare levels the strained film's.", "bare_work_function_eV": 4.92}, "fit": "17 cells of Ta(110) on 5 of GaSb(110), with [3-35] along [1-11], in 132.0 Å² and 195 atoms; the film is strained by +3.4% and −2.1% in the plane and −0.6% along its normal", "values": {"electron_barrier_eV": 0.29, "hole_barrier_eV": 0.33, "work_of_separation_J_per_m2": 2.51, "shortest_distance_across_A": 2.64, "interface_dipole_eV": 0.69}, "standard_errors": {}, "definitions": {"electron_barrier_eV": "The substrate's conduction edge less the Fermi level.", "hole_barrier_eV": "The Fermi level less the substrate's valence edge.", "work_of_separation_J_per_m2": "The energy to part the interface into two relaxed slabs, with the film still strained.", "shortest_distance_across_A": "The shortest distance between an atom of the substrate and one of the film.", "interface_dipole_eV": "How far joining raises the film's levels against the substrate's, from where a common vacuum level puts them."}, "search": ["the learned potential PET-MAD, with D3's dispersion, relaxed 32 placings, and has a work of separation of 2.48 J/m² for this one", "GaSb ends, before relaxing and in one cell of its face, in GaSb, GaSb at 2.2 Å"], "other_endings": [], "bonding": "shortest distance across 2.64 Å (Ta–Ga, the film's atom first); contacts within 1.17 times their covalent radii and 0.7 Å of both atoms' shortest: Ta–Ga 13.6 per nm² at 2.64–3.33 Å, Ta–Sb 13.6 per nm² at 2.72–3.41 Å", "structure": {"cell_A": [[-8.64, 6.11, 0.0], [-4.32, -12.219, 0.0], [0.0, 0.0, 48.0]], "symbols": "Ga Sb Ga Sb Ga Sb Ga Sb Ga Sb Ga Sb Ga Sb Ga Sb Ga Sb Ga Sb Ga Sb Ga Sb Ga Sb Ga Sb Ga Sb Ga Sb Ga Sb Ga Sb Ga Sb Ga Sb Ga Sb Ga Sb Ga Sb Ga Sb Ga Sb Ga Sb Ga Sb Ga Sb Ga Sb Ga Sb Ga Sb Ga Sb Ga Sb Ga Sb Ga Sb Ga Sb Ga Sb Ga Sb Ga Sb Ga Sb Ga Sb Ga Sb Ga Sb Ga Sb Ga Sb Ga Sb Ga Sb Ga Sb Ga Sb Ga Sb Ga Sb Ga Sb Ga Sb Ga Sb Ga Sb Ta Ta Ta Ta Ta Ta Ta Ta Ta Ta Ta Ta Ta Ta Ta Ta Ta Ta Ta Ta Ta Ta Ta Ta Ta Ta Ta Ta Ta Ta Ta Ta Ta Ta Ta Ta Ta Ta Ta Ta Ta Ta Ta Ta Ta Ta Ta Ta Ta Ta Ta Ta Ta Ta Ta Ta Ta Ta Ta Ta Ta Ta Ta Ta Ta Ta Ta Ta Ta Ta Ta Ta Ta Ta Ta Ta Ta Ta Ta Ta Ta Ta Ta Ta Ta", "substrate_atoms": 110, "positions_from_the_learned_potential_A": [[-4.33, -5.65, 8.13], [-6.49, -4.37, 7.35], [-6.48, -3.08, 9.69], [-4.32, -1.54, 9.82], [-8.64, -6.1, 11.96], [-6.48, -4.56, 11.92], [-6.48, -3.05, 14.11], [-8.64, -1.53, 14.11], [-8.64, -6.11, 16.27], [-6.48, -4.58, 16.27], [-6.48, -3.05, 18.43], [-8.64, -1.53, 18.43], [-8.64, -6.11, 20.59], [-6.48, -4.58, 20.59], [-6.48, -3.05, 22.75], [-8.64, -1.53, 22.75], [-8.61, -6.23, 24.97], [-6.49, -4.62, 24.88], [-6.4, -3.11, 27.02], [-8.59, -1.59, 26.89], [-8.59, -6.16, 29.44], [-6.14, -4.7, 29.22], [-4.33, 0.46, 8.13], [-6.49, 1.74, 7.35], [-6.48, 3.03, 9.69], [-8.64, -7.65, 9.82], [-8.64, 0.01, 11.96], [-6.48, 1.55, 11.92], [-6.48, 3.05, 14.11], [-8.64, 4.58, 14.11], [-8.64, 0.0, 16.27], [-6.48, 1.53, 16.27], [-6.48, 3.05, 18.43], [-8.64, 4.58, 18.43], [-8.64, 0.0, 20.59], [-6.48, 1.53, 20.59], [-6.48, 3.05, 22.75], [-8.64, 4.58, 22.75], [-8.65, 0.08, 24.86], [-6.48, 1.55, 24.91], [-6.59, 3.09, 27.04], [-8.63, 4.75, 27.17], [-8.86, -0.84, 29.38], [-7.25, 1.75, 29.3], [-8.65, 0.46, 8.13], [-2.17, -4.37, 7.35], [-2.16, -3.08, 9.69], [-8.64, 4.57, 9.82], [-4.32, -6.1, 11.96], [-2.16, -4.56, 11.92], [-2.16, -3.05, 14.11], [-4.32, -1.53, 14.11], [-4.32, -6.11, 16.27], [-2.16, -4.58, 16.27], [-2.16, -3.05, 18.43], [-4.32, -1.53, 18.43], [-4.32, -6.11, 20.59], [-2.16, -4.58, 20.59], [-2.16, -3.05, 22.75], [-4.32, -1.53, 22.75], [-4.27, -6.0, 24.81], [-2.14, -4.46, 24.98], [-2.2, -2.92, 27.22], [-4.41, -1.39, 27.26], [-4.07, -6.86, 29.28], [-2.28, -4.69, 29.24], [-4.33, -11.76, 8.13], [-6.49, -10.48, 7.35], [-6.48, -9.19, 9.69], [-4.32, -7.65, 9.82], [-4.32, 0.01, 11.96], [-6.48, -10.67, 11.92], [-6.48, -9.16, 14.11], [-8.64, -7.64, 14.11], [-4.32, 0.0, 16.27], [-2.16, 1.53, 16.27], [-6.48, -9.16, 18.43], [-8.64, -7.64, 18.43], [-4.32, 0.0, 20.59], [-2.16, 1.53, 20.59], [-6.48, -9.16, 22.75], [-8.64, -7.64, 22.75], [-4.36, -0.03, 24.95], [-2.2, 1.5, 24.9], [-6.41, -9.17, 27.02], [-8.63, -7.7, 27.22], [-5.65, -0.63, 29.54], [-5.7, -10.24, 29.36], [-8.65, -5.65, 8.13], [-10.81, -4.37, 7.35], [-10.8, -3.08, 9.69], [-8.64, -1.54, 9.82], [-4.32, -12.2, 11.96], [-10.8, -4.56, 11.92], [-10.8, -3.05, 14.11], [-4.32, -7.64, 14.11], [0.0, 0.0, 16.27], [-10.8, -4.58, 16.27], [-10.8, -3.05, 18.43], [-4.32, -7.64, 18.43], [0.0, 0.0, 20.59], [-10.8, -4.58, 20.59], [-10.8, -3.05, 22.75], [-4.32, -7.64, 22.75], [-0.04, -0.01, 24.89], [-10.78, -4.72, 24.8], [-10.77, -3.03, 26.74], [-4.27, -7.66, 26.82], [-12.25, -6.27, 29.47], [-10.5, -3.91, 29.21], [-8.73, -8.02, 40.65], [-6.06, 4.02, 38.46], [-8.73, -8.02, 36.11], [-6.08, 4.03, 33.78], [-8.75, -7.99, 31.57], [-5.94, 1.68, 40.65], [-7.59, 1.51, 38.46], [-5.93, 1.69, 36.11], [-7.58, 1.51, 33.78], [-5.75, 1.69, 31.61], [-7.72, 3.84, 40.65], [-9.37, 3.66, 38.46], [-7.71, 3.84, 36.11], [-9.35, 3.64, 33.76], [-7.69, 3.85, 31.46], [-0.86, -0.11, 40.65], [-2.5, -0.29, 38.46], [-0.85, -0.11, 36.11], [-2.48, -0.31, 33.85], [-0.97, -0.16, 31.56], [-6.95, -10.18, 40.65], [-4.28, 1.87, 38.46], [-6.95, -10.17, 36.11], [-4.29, 1.87, 33.91], [-7.12, -10.18, 31.67], [-7.46, -0.83, 40.65], [-9.11, -1.01, 38.46], [-7.46, -0.83, 36.11], [-9.14, -1.0, 33.73], [-7.38, -0.78, 31.54], [-9.24, 1.33, 40.65], [-2.25, -4.96, 38.46], [-9.24, 1.33, 36.11], [-2.26, -4.96, 33.72], [-9.19, 1.34, 31.42], [-2.38, -2.63, 40.65], [-4.03, -2.81, 38.46], [-2.38, -2.63, 36.11], [-4.02, -2.83, 33.78], [-2.38, -2.72, 31.51], [-4.16, -0.47, 40.65], [-5.81, -0.65, 38.46], [-4.16, -0.47, 36.11], [-5.79, -0.66, 33.81], [-4.01, -0.51, 31.64], [-8.99, -3.35, 40.65], [-10.64, -3.52, 38.46], [-8.98, -3.35, 36.11], [-10.65, -3.5, 33.7], [-8.91, -3.27, 31.42], [-10.77, -1.19, 40.65], [-3.78, -7.48, 38.46], [-10.76, -1.19, 36.11], [-3.78, -7.48, 33.7], [-10.78, -1.18, 31.36], [-3.91, -5.14, 40.65], [-5.55, -5.32, 38.46], [-3.9, -5.14, 36.11], [-5.54, -5.31, 33.8], [-4.04, -5.15, 31.42], [-5.68, -2.99, 40.65], [-7.33, -3.16, 38.46], [-5.68, -2.99, 36.11], [-7.34, -3.16, 33.77], [-5.68, -2.92, 31.5], [-10.51, -5.86, 40.65], [-12.16, -6.04, 38.46], [-10.51, -5.86, 36.11], [-12.17, -6.03, 33.74], [-10.49, -5.86, 31.46], [-3.65, -9.82, 40.65], [-5.3, -9.99, 38.46], [-3.65, -9.81, 36.11], [-5.28, -9.99, 33.77], [-3.7, -9.81, 31.38], [-5.43, -7.66, 40.65], [-7.08, -7.84, 38.46], [-5.43, -7.66, 36.11], [-7.07, -7.83, 33.8], [-5.54, -7.71, 31.45], [-7.21, -5.5, 40.65], [-8.86, -5.68, 38.46], [-7.21, -5.5, 36.11], [-8.9, -5.67, 33.82], [-7.25, -5.49, 31.67]], "relaxed_positions_A": [[-4.33, -5.65, 8.13], [-6.49, -4.37, 7.35], [-6.48, -3.08, 9.69], [-4.32, -1.54, 9.82], [-8.64, -6.1, 11.96], [-6.48, -4.56, 11.92], [-6.48, -3.05, 14.11], [-8.64, -1.53, 14.11], [-8.64, -6.11, 16.27], [-6.48, -4.58, 16.27], [-6.48, -3.05, 18.43], [-8.64, -1.53, 18.43], [-8.64, -6.11, 20.59], [-6.48, -4.58, 20.59], [-6.48, -3.05, 22.75], [-8.64, -1.53, 22.75], [-8.6, -6.24, 24.98], [-6.5, -4.62, 24.89], [-6.41, -3.1, 27.03], [-8.61, -1.58, 26.9], [-8.6, -6.23, 29.42], [-6.16, -4.68, 29.23], [-4.33, 0.46, 8.13], [-6.49, 1.74, 7.35], [-6.48, 3.03, 9.69], [-8.64, -7.65, 9.82], [-8.64, 0.01, 11.96], [-6.48, 1.55, 11.92], [-6.48, 3.05, 14.11], [-8.64, 4.58, 14.11], [-8.64, 0.0, 16.27], [-6.48, 1.53, 16.27], [-6.48, 3.05, 18.43], [-8.64, 4.58, 18.43], [-8.64, 0.0, 20.59], [-6.48, 1.53, 20.59], [-6.48, 3.05, 22.75], [-8.64, 4.58, 22.75], [-8.65, 0.08, 24.86], [-6.47, 1.54, 24.9], [-6.57, 3.06, 27.05], [-8.61, 4.72, 27.13], [-8.95, -0.85, 29.37], [-7.28, 1.7, 29.3], [-8.65, 0.46, 8.13], [-2.17, -4.37, 7.35], [-2.16, -3.08, 9.69], [-8.64, 4.57, 9.82], [-4.32, -6.1, 11.96], [-2.16, -4.56, 11.92], [-2.16, -3.05, 14.11], [-4.32, -1.53, 14.11], [-4.32, -6.11, 16.27], [-2.16, -4.58, 16.27], [-2.16, -3.05, 18.43], [-4.32, -1.53, 18.43], [-4.32, -6.11, 20.59], [-2.16, -4.58, 20.59], [-2.16, -3.05, 22.75], [-4.32, -1.53, 22.75], [-4.27, -5.99, 24.82], [-2.14, -4.45, 24.98], [-2.2, -2.89, 27.2], [-4.42, -1.38, 27.22], [-4.02, -6.93, 29.33], [-2.31, -4.69, 29.21], [-4.33, -11.76, 8.13], [-6.49, -10.48, 7.35], [-6.48, -9.19, 9.69], [-4.32, -7.65, 9.82], [-4.32, 0.01, 11.96], [-6.48, -10.67, 11.92], [-6.48, -9.16, 14.11], [-8.64, -7.64, 14.11], [-4.32, 0.0, 16.27], [-2.16, 1.53, 16.27], [-6.48, -9.16, 18.43], [-8.64, -7.64, 18.43], [-4.32, 0.0, 20.59], [-2.16, 1.53, 20.59], [-6.48, -9.16, 22.75], [-8.64, -7.64, 22.75], [-4.35, -0.02, 24.93], [-2.19, 1.5, 24.9], [-6.4, -9.19, 27.04], [-8.62, -7.72, 27.22], [-5.53, -0.59, 29.54], [-5.65, -10.24, 29.38], [-8.65, -5.65, 8.13], [-10.81, -4.37, 7.35], [-10.8, -3.08, 9.69], [-8.64, -1.54, 9.82], [-4.32, -12.2, 11.96], [-10.8, -4.56, 11.92], [-10.8, -3.05, 14.11], [-4.32, -7.64, 14.11], [0.0, 0.0, 16.27], [-10.8, -4.58, 16.27], [-10.8, -3.05, 18.43], [-4.32, -7.64, 18.43], [0.0, 0.0, 20.59], [-10.8, -4.58, 20.59], [-10.8, -3.05, 22.75], [-4.32, -7.64, 22.75], [-0.03, -0.0, 24.88], [-10.77, -4.72, 24.81], [-10.77, -3.03, 26.76], [-4.27, -7.64, 26.85], [-12.26, -6.38, 29.44], [-10.52, -3.94, 29.23], [-8.74, -8.02, 40.64], [-6.07, 4.03, 38.45], [-8.74, -8.01, 36.1], [-6.1, 4.04, 33.79], [-8.78, -7.99, 31.58], [-5.95, 1.69, 40.64], [-7.6, 1.51, 38.45], [-5.94, 1.69, 36.1], [-7.61, 1.52, 33.78], [-5.75, 1.68, 31.6], [-7.73, 3.84, 40.64], [-9.37, 3.67, 38.45], [-7.72, 3.85, 36.1], [-9.36, 3.64, 33.77], [-7.72, 3.85, 31.47], [-0.86, -0.11, 40.64], [-2.51, -0.29, 38.45], [-0.86, -0.11, 36.1], [-2.47, -0.32, 33.88], [-0.97, -0.13, 31.54], [-6.96, -10.17, 40.64], [-4.29, 1.87, 38.45], [-6.96, -10.17, 36.1], [-4.3, 1.88, 33.92], [-7.15, -10.18, 31.66], [-7.47, -0.83, 40.64], [-9.12, -1.01, 38.45], [-7.47, -0.83, 36.1], [-9.14, -1.0, 33.75], [-7.39, -0.77, 31.5], [-9.25, 1.33, 40.64], [-2.26, -4.96, 38.45], [-9.25, 1.33, 36.1], [-2.26, -4.96, 33.75], [-9.21, 1.33, 31.42], [-2.39, -2.63, 40.64], [-4.04, -2.8, 38.45], [-2.38, -2.62, 36.1], [-4.04, -2.83, 33.79], [-2.36, -2.69, 31.5], [-4.17, -0.47, 40.64], [-5.82, -0.65, 38.45], [-4.16, -0.47, 36.1], [-5.81, -0.65, 33.83], [-4.0, -0.51, 31.68], [-9.0, -3.34, 40.64], [-10.64, -3.52, 38.45], [-8.99, -3.34, 36.1], [-10.64, -3.49, 33.72], [-8.88, -3.24, 31.42], [-10.77, -1.19, 40.64], [-3.78, -7.47, 38.45], [-10.77, -1.19, 36.1], [-3.79, -7.48, 33.72], [-10.79, -1.2, 31.39], [-3.91, -5.14, 40.64], [-5.56, -5.32, 38.45], [-3.91, -5.14, 36.1], [-5.54, -5.32, 33.81], [-4.04, -5.14, 31.42], [-5.69, -2.98, 40.64], [-7.34, -3.16, 38.45], [-5.69, -2.98, 36.1], [-7.34, -3.15, 33.77], [-5.67, -2.89, 31.48], [-10.52, -5.86, 40.64], [-12.17, -6.04, 38.45], [-10.52, -5.86, 36.1], [-12.17, -6.04, 33.75], [-10.52, -5.87, 31.45], [-3.66, -9.81, 40.64], [-5.31, -9.99, 38.45], [-3.66, -9.81, 36.1], [-5.28, -9.99, 33.78], [-3.68, -9.79, 31.39], [-5.44, -7.66, 40.64], [-7.09, -7.83, 38.45], [-5.43, -7.66, 36.1], [-7.08, -7.83, 33.81], [-5.55, -7.73, 31.44], [-7.22, -5.5, 40.64], [-8.87, -5.68, 38.45], [-7.21, -5.5, 36.1], [-8.9, -5.67, 33.82], [-7.26, -5.53, 31.66]], "largest_force_eV_per_A": 0.028}, "notes_on_the_results": {"warnings": ["The joined cell has rearranged, moving an atom of Ga in GaSb by 1.4 Å, and another search could end elsewhere."]}, "run_times": ["structure search with the learned potential PET-MAD and D3 (195 atoms): 271 s on 16 vCPUs (AMD EPYC).", "r²SCAN+rVV10 potentials and edges of a bulk crystal in our DFT code (2 atoms): 4 s on 16 vCPUs (AMD EPYC).", "HSE06 band edges of a bulk crystal in our DFT code (2 atoms): 8 s on 16 vCPUs (AMD EPYC).", "r²SCAN+rVV10 relaxation of a slab in our DFT code, 3 runs (85 to 195 atoms): 93 to 801 s each on 16 vCPUs (Intel Xeon).", "r²SCAN+rVV10 single point of a slab in our DFT code (195 atoms): 463 s on 60 vCPUs (AMD EPYC).", "r²SCAN+rVV10 single point of a slab in our DFT code, 2 runs (85 to 110 atoms): 357 to 666 s each on 16 vCPUs (Intel Xeon)."]}